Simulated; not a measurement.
{"formula": "La2ScRhO6", "space_group": "P2_1/c", "property": "infrared spectrum", "method": {"name": "r²SCAN, from the harmonic vibrations at Γ and the Born charges", "program": "dft", "known_error": "In our tests of r²SCAN on 200 measured infrared and Raman lines of 41 crystals, half of the frequencies were within 1.6% and nine in ten within 7%, soft ones worst, but no intensity was compared with a measurement."}, "notes": ["By symmetry, the optical modes are 12Ag + 12Bg, seen in Raman spectra alone; and 17Au + 16Bu, seen in infrared spectra alone.", "Only a few kinds of bond are examined in naming a mode's motion, so it may also stretch others.", "The lines are at their harmonic, transverse frequencies. Stability away from Γ wasn't calculated. Intensities are areas, averaged over directions and for a mole of the formula as it's written. A relative one has the largest as 100, and is null where symmetry forbids the line. Brackets give the direction of the field that is absorbed. Only the main shares of the kinetic energy are given.", "The remaining notes are on the crystal's structure and ground state.", "In our tests on compounds of Rh, Ir, Pd, Pt or Au with oxygen or a halogen, the gap in r²SCAN was typically 30 to 50% narrower than HSE06's, which may itself be too wide."], "caution": "Some of these results are doubtful; see the notes after them.", "structure": {"cell": {"a": 5.618, "b": 5.716, "c": 9.741, "beta": 124.95}, "sites": [["La", "4e", 0.2611, 0.0455, 0.7507], ["Sc", "2a", 0, 0, 0], ["Rh", "2d", 0.5, 0, 0.5], ["O", "4e", 0.1636, 0.0239, 0.2518], ["O", "4e", 0.255, 0.7062, 0.0472], ["O", "4e", 0.3422, 0.2083, 0.0461]], "relaxed_in": "r²SCAN", "starting_structure": "a guess, made by putting other elements into another crystal's structure, and relaxing or resizing it with learned potentials"}, "values": {"infrared_active_lines": 33, "strongest_line_cm-1": 516, "its_intensity_km_per_mol": 1408, "total_intensity_km_per_mol": 10059, "highest_polar_longitudinal_frequency_cm-1": 667, "lines": [{"frequency_cm-1": 81, "symmetry": "Au (∥ b)", "relative_intensity": 0, "raman_active": false, "kinetic_energy": "La 89%"}, {"frequency_cm-1": 93, "symmetry": "Ag", "relative_intensity": null, "raman_active": true, "kinetic_energy": "La 94%"}, {"frequency_cm-1": 99, "symmetry": "Bg", "relative_intensity": null, "raman_active": true, "kinetic_energy": "La 97%"}, {"frequency_cm-1": 114, "symmetry": "Au (∥ b)", "relative_intensity": 3, "raman_active": false, "kinetic_energy": "La 83%"}, {"frequency_cm-1": 118, "symmetry": "Bu (⊥ b)", "relative_intensity": 2, "raman_active": false, "kinetic_energy": "La 86%"}, {"frequency_cm-1": 127, "symmetry": "Ag", "relative_intensity": null, "raman_active": true, "kinetic_energy": "La 73%, O 27%"}, {"frequency_cm-1": 129, "symmetry": "Ag", "relative_intensity": null, "raman_active": true, "kinetic_energy": "La 94%"}, {"frequency_cm-1": 140, "symmetry": "Bu (⊥ b)", "relative_intensity": 34, "raman_active": false, "kinetic_energy": "La 34%, Rh 31%, O 31%"}, {"frequency_cm-1": 145, "symmetry": "Bg", "relative_intensity": null, "raman_active": true, "kinetic_energy": "La 96%"}, {"frequency_cm-1": 149, "symmetry": "Bu (⊥ b)", "relative_intensity": 39, "raman_active": false, "kinetic_energy": "La 41%, Rh 31%, O 22%"}, {"frequency_cm-1": 150, "symmetry": "Au (∥ b)", "relative_intensity": 14, "raman_active": false, "kinetic_energy": "Rh 42%, O 26%, La 20%"}, {"frequency_cm-1": 155, "symmetry": "Au (∥ b)", "relative_intensity": 23, "raman_active": false, "kinetic_energy": "Rh 41%, La 36%, O 21%"}, {"frequency_cm-1": 156, "symmetry": "Bg", "relative_intensity": null, "raman_active": true, "kinetic_energy": "La 77%, O 23%"}, {"frequency_cm-1": 157, "symmetry": "Bu (⊥ b)", "relative_intensity": 9, "raman_active": false, "kinetic_energy": "Rh 55%, O 22%"}, {"frequency_cm-1": 171, "symmetry": "Bg", "relative_intensity": null, "raman_active": true, "kinetic_energy": "O 87%"}, {"frequency_cm-1": 195, "symmetry": "Ag", "relative_intensity": null, "raman_active": true, "kinetic_energy": "O 68%, La 32%"}, {"frequency_cm-1": 198, "symmetry": "Au (∥ b)", "relative_intensity": 0, "raman_active": false, "kinetic_energy": "Rh 78%"}, {"frequency_cm-1": 209, "symmetry": "Bg", "relative_intensity": null, "raman_active": true, "kinetic_energy": "O 99%"}, {"frequency_cm-1": 249, "symmetry": "Au (∥ b)", "relative_intensity": 1, "raman_active": false, "kinetic_energy": "O 62%, Sc 35%"}, {"frequency_cm-1": 252, "symmetry": "Ag", "relative_intensity": null, "raman_active": true, "kinetic_energy": "O 99%"}, {"frequency_cm-1": 267, "symmetry": "Au (∥ b)", "relative_intensity": 3, "raman_active": false, "kinetic_energy": "O 87%"}, {"frequency_cm-1": 268, "symmetry": "Bu (⊥ b)", "relative_intensity": 8, "raman_active": false, "kinetic_energy": "O 61%, Sc 28%"}, {"frequency_cm-1": 269, "symmetry": "Ag", "relative_intensity": null, "raman_active": true, "kinetic_energy": "O 96%"}, {"frequency_cm-1": 289, "symmetry": "Au (∥ b)", "relative_intensity": 5, "raman_active": false, "kinetic_energy": "O 57%, Sc 40%"}, {"frequency_cm-1": 292, "symmetry": "Bu (⊥ b)", "relative_intensity": 10, "raman_active": false, "kinetic_energy": "O 86%"}, {"frequency_cm-1": 308, "symmetry": "Bg", "relative_intensity": null, "raman_active": true, "kinetic_energy": "O 97%"}, {"frequency_cm-1": 309, "symmetry": "Bu (⊥ b)", "relative_intensity": 4, "raman_active": false, "kinetic_energy": "O 50%, Rh 27%, Sc 22%"}, {"frequency_cm-1": 318, "symmetry": "Bu (⊥ b)", "relative_intensity": 26, "raman_active": false, "kinetic_energy": "Sc 83%"}, {"frequency_cm-1": 318, "symmetry": "Au (∥ b)", "relative_intensity": 3, "raman_active": false, "kinetic_energy": "O 42%, Sc 39%"}, {"frequency_cm-1": 319, "symmetry": "Ag", "relative_intensity": null, "raman_active": true, "kinetic_energy": "O 98%"}, {"frequency_cm-1": 325, "symmetry": "Au (∥ b)", "relative_intensity": 6, "raman_active": false, "kinetic_energy": "Sc 67%, Rh 22%"}, {"frequency_cm-1": 331, "symmetry": "Bu (⊥ b)", "relative_intensity": 30, "raman_active": false, "kinetic_energy": "Sc 55%, O 38%"}, {"frequency_cm-1": 336, "symmetry": "Au (∥ b)", "relative_intensity": 58, "raman_active": false, "kinetic_energy": "O 68%, Rh 20%"}, {"frequency_cm-1": 349, "symmetry": "Bg", "relative_intensity": null, "raman_active": true, "kinetic_energy": "O 88%"}, {"frequency_cm-1": 356, "symmetry": "Au (∥ b)", "relative_intensity": 0, "raman_active": false, "kinetic_energy": "O 75%, Sc 20%"}, {"frequency_cm-1": 356, "symmetry": "Bu (⊥ b)", "relative_intensity": 4, "raman_active": false, "kinetic_energy": "Sc 49%, O 27%, Rh 19%"}, {"frequency_cm-1": 371, "symmetry": "Bu (⊥ b)", "relative_intensity": 51, "raman_active": false, "kinetic_energy": "O 82%"}, {"frequency_cm-1": 373, "symmetry": "Bg", "relative_intensity": null, "raman_active": true, "kinetic_energy": "O 99%"}, {"frequency_cm-1": 376, "symmetry": "Ag", "relative_intensity": null, "raman_active": true, "kinetic_energy": "O 100%"}, {"frequency_cm-1": 382, "symmetry": "Ag", "relative_intensity": null, "raman_active": true, "kinetic_energy": "O 100%"}, {"frequency_cm-1": 382, "symmetry": "Bu (⊥ b)", "relative_intensity": 78, "raman_active": false, "kinetic_energy": "O 82%, Rh 15%"}, {"frequency_cm-1": 387, "symmetry": "Au (∥ b)", "relative_intensity": 11, "raman_active": false, "kinetic_energy": "O 74%"}, {"frequency_cm-1": 426, "symmetry": "Bu (⊥ b)", "relative_intensity": 2, "raman_active": false, "kinetic_energy": "O 94%"}, {"frequency_cm-1": 458, "symmetry": "Bg", "relative_intensity": null, "raman_active": true, "kinetic_energy": "O 100%"}, {"frequency_cm-1": 463, "symmetry": "Au (∥ b)", "relative_intensity": 4, "raman_active": false, "kinetic_energy": "O 75%, Sc 24%", "motion": "stretches Sc–O"}, {"frequency_cm-1": 516, "symmetry": "Au (∥ b)", "relative_intensity": 100, "raman_active": false, "kinetic_energy": "O 88%", "motion": "stretches Rh–O and Sc–O"}, {"frequency_cm-1": 519, "symmetry": "Bu (⊥ b)", "relative_intensity": 2, "raman_active": false, "kinetic_energy": "O 87%", "motion": "stretches Rh–O and Sc–O"}, {"frequency_cm-1": 531, "symmetry": "Bu (⊥ b)", "relative_intensity": 95, "raman_active": false, "kinetic_energy": "O 88%", "motion": "stretches Rh–O and Sc–O"}, {"frequency_cm-1": 533, "symmetry": "Au (∥ b)", "relative_intensity": 0, "raman_active": false, "kinetic_energy": "O 88%", "motion": "stretches Rh–O and Sc–O"}, {"frequency_cm-1": 534, "symmetry": "Bu (⊥ b)", "relative_intensity": 81, "raman_active": false, "kinetic_energy": "O 90%", "motion": "stretches Rh–O and Sc–O"}, {"frequency_cm-1": 545, "symmetry": "Au (∥ b)", "relative_intensity": 6, "raman_active": false, "kinetic_energy": "O 86%", "motion": "stretches Rh–O"}, {"frequency_cm-1": 593, "symmetry": "Bg", "relative_intensity": null, "raman_active": true, "kinetic_energy": "O 100%", "motion": "stretches Rh–O and Sc–O"}, {"frequency_cm-1": 593, "symmetry": "Ag", "relative_intensity": null, "raman_active": true, "kinetic_energy": "O 100%", "motion": "stretches Rh–O and Sc–O"}, {"frequency_cm-1": 598, "symmetry": "Ag", "relative_intensity": null, "raman_active": true, "kinetic_energy": "O 100%", "motion": "stretches Rh–O and Sc–O"}, {"frequency_cm-1": 647, "symmetry": "Bg", "relative_intensity": null, "raman_active": true, "kinetic_energy": "O 99%", "motion": "stretches Rh–O and Sc–O"}, {"frequency_cm-1": 680, "symmetry": "Bg", "relative_intensity": null, "raman_active": true, "kinetic_energy": "O 100%", "motion": "stretches Rh–O and Sc–O"}, {"frequency_cm-1": 685, "symmetry": "Ag", "relative_intensity": null, "raman_active": true, "kinetic_energy": "O 100%", "motion": "stretches Rh–O and Sc–O"}]}, "ground_state": {"method": "r²SCAN", "program": "dft", "energy_above_hull_meV_per_atom": 0, "magnetic_order": "none"}, "notes_on_the_results": {"notes": ["The second strongest line, at 531 cm⁻¹, is 95% as strong as the strongest, so a small error could make them change places.", "The Born charges, as means over directions and each element's atoms, are 4.33 for La, 4.61 for Sc, 2.13 for Rh and −2.57 for O. A line's dipole needn't follow from the mean Born charges, since their principal values run from −3.53 to −1.79 for O."]}, "run_times": {"this_property": ["r²SCAN DFPT Γ-point phonons, permittivity and Born charges with their ground state (20 atoms, 60 k-points, further k-points of its own for the field's response): 2.1 min on 16 vCPUs (Intel Xeon)."]}}